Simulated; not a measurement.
{"property": "how strain changes a point defect's energies", "host": "hexagonal La2O3", "formula": "La2O3", "defect": "Zr on a site of La", "symbol": "Zr_La", "method": "Plane-wave PAW DFT, in a supercell of 120 sites with one k-point away from Γ, Gaussian smearing of 0.01 eV and no symmetry, at 0 K and without vibrations, dispersion or spin–orbit coupling. Each charge starts from its own lowest site, structure and spin, which a search of many sites, rebonded shapes and random moves had found in r²SCAN and HSE06, without strain and with an older build. HSE06 relaxed the atoms to 0.005 eV/Å without strain, and to 0.01 at each strain of the series. DD-r²SCAN and r²SCAN each moved the atoms again, without strain. Each method has its own lattice and elastic constants, and its cutoff's middle is 510 eV in HSE06, 570 eV in DD-r²SCAN and 570 eV in r²SCAN. DD-r²SCAN is a dielectric-dependent global hybrid on r²SCAN, whose 22.5% of exact exchange is the inverse of r²SCAN's optical permittivity. Each relaxed cell was searched for lower electronic states. A strained one starts from the unstrained structure and magnetic order, so another form may come lower under strain. Dipoles come from the stress less the perfect supercell's, averaged over the defect's own symmetry. Charged formation energies have Kumagai and Oba's correction, with r²SCAN's static permittivity and its slope in the strain. Their dipoles take the band edge's own slope, in place of the program's estimated offset.", "known_error": "Against measurements, and as a share of their mean size, HSE06 missed the volumes of 12 dopants in Si, Ge, GaAs and diamond by 20% on average, the pressure shifts of 16 levels in Si, Ge, GaAs and InP by 19%, and the traceless dipoles of 6 defects in Si and diamond by 26%, with every clear sign right. Most of those levels' shifts are largely the band's own. No other host was checked, and so no oxide or nitride.", "definitions": "Strain and stress are positive in tension. The conventional cell's a lies along x and its b in the plane of x and y, and tensors are listed as xx, yy, zz, yz, xz and xy. The elastic dipole is minus the formation energy's slope in the strain, with the atoms' chemical potentials fixed. The relaxation volume is that energy's slope in the pressure, where 1 Å³ is 6.24 meV/GPa. It's the crystal's change of volume at a fixed number of sites. An atom's listed neighbours are only its nearest, and may leave out bonds that are over about a tenth longer. A charged defect's values depend on where its electrons go, and have the Fermi level tied to the valence band's top unless they name the conduction band. Where a strain splits either edge, dipoles and slopes take its mean, while the series takes the highest valence state and the lowest conduction one. In this host two valleys of the valence band's top are nearly level, so its slope is a blend of theirs. Under biaxial strain the crystal is a film on the named plane with a free face, and under uniaxial stress a bar along the named direction with free sides, both by linear elasticity. Slopes are for the printed orientation under each equivalent plane or direction. The series takes at each sign the one that lowers the energy most, as if the defect could turn. Each charge is oriented and turned by itself, so the difference of two charges' printed slopes needn't be a level's. The values hold only for the printed form and its copies under the host's symmetry. Any form on an unlike site or along an unlike bond wasn't strained, though it can lie close in energy and have slopes of the other sign.", "notes": [], "host_crystal": {"space_group": "P-3m1", "a_b_c_Å": {"HSE06": [3.919, 3.919, 6.139], "DD-r²SCAN": [3.923, 3.923, 6.111], "r²SCAN": [3.935, 3.935, 6.127]}, "volume_per_atom_Å3": {"HSE06": 16.33, "DD-r²SCAN": 16.29, "r²SCAN": 16.43}, "bulk_modulus_GPa": {"HSE06": 117, "DD-r²SCAN": 121, "r²SCAN": 116}, "elastic_constants_in_HSE06_GPa": {"C11": 215, "C12": 127, "C13": 83, "C14": 35, "C24": -35, "C33": 138, "C44": 63, "C56": 35, "C66": 44}, "band_gap_eV": {"HSE06": 5.28, "DD-r²SCAN": 6.05, "r²SCAN": 4.23}, "gap_under_pressure_meV_per_GPa": {"HSE06": 5.2, "DD-r²SCAN": 3.0, "r²SCAN": 1.8}, "dipole_to_add_per_unit_charge_for_the_conduction_band_in_HSE06_eV": [3.6, 3.6, -1.3, 0.0, 0.0, 0.0]}, "states": [{"charge": 1, "net_spin_μB": 0, "structure_in_HSE06": {"point_group_within_0.1_Å": "m", "in_words": "One Zr has 6 O at 2.04 to 2.23 Å, and lies 0.27 Å from a site of La, which in the perfect crystal has 7 neighbours at a mean 2.53 Å. The host's other largest moves are O by 0.53 Å, O by 0.53 Å and O by 0.30 Å.", "nearest_atoms_Å": ["Zr 0.00 0.00 0.00", "O 0.00 -1.96 -0.59", "O 1.68 1.25 -0.43", "O -1.68 1.25 -0.43", "O 0.00 0.12 -2.17", "O -1.53 -0.76 1.43", "O 1.53 -0.76 1.43"]}, "Bader_charges_and_volumes_in_HSE06": "Zr +2.66 e and 11.0 Å³; the perfect host's La +2.13 e and 18.6 Å³; the perfect host's O -1.42 e and 14.8 Å³", "elastic_dipole_eV": {"HSE06": [-9.9, -7.0, -4.9, 1.9, 0.0, 0.0], "DD-r²SCAN": [-11.4, -8.3, -5.6, 1.9, 0.0, 0.0], "r²SCAN": [-11.1, -8.2, -4.7, 1.8, 0.0, 0.0]}, "relaxation_volume_Å3": {"HSE06": -8.6, "DD-r²SCAN": -9.5, "r²SCAN": -9.0}, "relaxation_volume_with_the_Fermi_level_at_the_conduction_band_Å3": {"HSE06": -7.8, "DD-r²SCAN": -9.0, "r²SCAN": -8.7}, "slopes_of_the_formation_energy": {"meV_per_%_of_biaxial_strain": {"(0 0 1)": {"HSE06": 110, "DD-r²SCAN": 127, "r²SCAN": 134}}, "meV_per_%_of_strain_under_uniaxial_stress": {"[1 0 0]": {"HSE06": 61, "DD-r²SCAN": 65, "r²SCAN": 63}, "[1 1 0], [0 1 0]": {"HSE06": -2, "DD-r²SCAN": 4, "r²SCAN": 7}}}}, {"charge": -1, "net_spin_μB": 0, "structure_in_HSE06": {"point_group_within_0.1_Å": "1", "in_words": "One Zr has 5 O at 2.06 to 2.27 Å, and lies 0.52 Å from a site of La, which in the perfect crystal has 7 neighbours at a mean 2.53 Å. The host's other largest moves are O by 0.60 Å, O by 0.38 Å and O by 0.31 Å.", "nearest_atoms_Å": ["Zr 0.00 0.00 0.00", "O 1.45 1.43 -0.28", "O -0.51 -1.97 -0.30", "O 1.21 -0.70 1.58", "O -0.37 0.23 -2.14", "O -1.96 1.12 -0.17", "O -0.29 2.71 2.03"]}, "Bader_charges_and_volumes_in_HSE06": "Zr +2.02 e and 15.8 Å³", "elastic_dipole_eV": {"HSE06": [-1.0, 1.2, -1.0, 1.2, -2.0, 1.8], "DD-r²SCAN": [-2.1, 0.3, -2.2, 1.3, -2.2, 2.0], "r²SCAN": [-1.7, 0.6, -3.0, 1.2, -2.0, 1.9]}, "relaxation_volume_Å3": {"HSE06": -0.8, "DD-r²SCAN": -2.3, "r²SCAN": -2.9}, "relaxation_volume_with_the_Fermi_level_at_the_conduction_band_Å3": {"HSE06": -1.6, "DD-r²SCAN": -2.8, "r²SCAN": -3.2}, "slopes_of_the_formation_energy": {"meV_per_%_of_biaxial_strain": {"(0 0 1)": {"HSE06": -15, "DD-r²SCAN": -10, "r²SCAN": -26}}, "meV_per_%_of_strain_under_uniaxial_stress": {"[1 0 0]": {"HSE06": 27, "DD-r²SCAN": 28, "r²SCAN": 23}, "[1 1 0]": {"HSE06": -60, "DD-r²SCAN": -61, "r²SCAN": -60}, "[0 1 0]": {"HSE06": 26, "DD-r²SCAN": 27, "r²SCAN": 22}}}}], "levels": [{"transition": "(+1/-1)", "above_the_valence_band_eV": {"HSE06": 4.8, "DD-r²SCAN": 5.34, "r²SCAN": 4.03}, "growth_of_its_distance_from_the_valence_band_meV_per_GPa": {"HSE06": 24, "DD-r²SCAN": 22, "r²SCAN": 19}, "growth_of_its_distance_from_the_conduction_band_meV_per_GPa": {"HSE06": -19, "DD-r²SCAN": -19, "r²SCAN": -17}}], "agreement_of_the_methods": "Each of the defect's volumes and slopes has 3 methods. Of the 12 that aren't close to zero, they agree on every sign, and their range is a median 18% of the largest size. They agree on the order of the charges' volumes.", "series_in_HSE06": {"hydrostatic_pressure": {"volume_change_%": [-1.5, 0.0, 1.5], "pressure_GPa": [1.81, 0.0, -1.7], "band_gap_eV": [5.284, 5.28, 5.272], "charge_+1": {"change_in_formation_energy_meV": [-99, 0, 85], "the_same_at_the_conduction_band_meV": [-94, 0, 77], "mean_distance_from_Zr_to_its_6_nearest_O_Å": [2.158, 2.159, 2.16]}, "charge_-1": {"change_in_formation_energy_meV": [-21, 0, 0], "mean_distance_from_Zr_to_its_5_nearest_O_Å": [2.132, 2.135, 2.138]}, "(+1/-1)_above_the_valence_band_eV": [4.838, 4.8, 4.757]}, "biaxial_strain_on_(0 0 1)": {"strain_%": [-2.0, -1.0, 0.0, 1.0, 2.0], "stress_GPa": [-5.24, -2.52, 0.0, 2.3, 4.39], "volume_change_per_unit_strain": 0.79, "band_gap_eV": [5.377, 5.353, 5.28, 5.163, 5.05], "rise_of_the_valence_top_beyond_its_mean_slope_meV": [62, 15, 0, 29, 56], "charge_+1": {"change_in_formation_energy_meV": [-206, -107, 0, 125, 212], "the_same_at_the_conduction_band_meV": [-109, -34, 0, 9, -17], "mean_distance_from_Zr_to_its_6_nearest_O_Å": [2.162, 2.16, 2.159, 2.158, 2.158]}, "charge_-1": {"change_in_formation_energy_meV": [-65, -9, 0, -54, -131], "mean_distance_from_Zr_to_its_5_nearest_O_Å": [2.119, 2.127, 2.135, 2.143, 2.147]}, "(+1/-1)_above_the_valence_band_eV": [4.87, 4.849, 4.8, 4.71, 4.628]}, "uniaxial_stress_along_[1 0 0]_unless_another_is_named": {"strain_%": [-1.0, 0.0, 1.0], "stress_GPa": [-0.83, 0.0, 0.81], "volume_change_per_unit_strain": 0.13, "band_gap_eV": [5.257, 5.28, 5.249], "rise_of_the_valence_top_beyond_its_mean_slope_meV": [35, 0, 14], "charge_+1": {"direction": ["[1 0 0]", null, "[1 1 0]"], "change_in_formation_energy_meV": [-30, 0, 7], "the_same_at_the_conduction_band_meV": [-52, 0, -24], "mean_distance_from_Zr_to_its_6_nearest_O_Å": [2.156, 2.159, 2.157]}, "charge_-1": {"direction": ["[1 0 0]", null, "[1 1 0]"], "change_in_formation_energy_meV": [-64, 0, -78], "mean_distance_from_Zr_to_its_5_nearest_O_Å": [2.133, 2.135, 2.137]}, "(+1/-1)_above_the_valence_band_eV": [4.783, 4.8, 4.757]}}, "run_times": ["HSE06 relaxation and search for lower states of the perfect supercell, in the DFT code (120 atoms): 48 s on one H200.", "HSE06 relaxation and search for lower states, in the DFT code, 2 runs (120 atoms): 28 to 35 s each on one H200.", "HSE06 relaxations and searches for lower states under strain of the perfect supercell, in the DFT code, 4 runs (120 atoms): 49 to 87 s each on one H200.", "HSE06 relaxations and searches for lower states under strain, in the DFT code, 2 runs (120 atoms): 170 to 255 s each on one H200.", "DD-r²SCAN relaxation and search for lower states of the perfect supercell, in the DFT code (120 atoms): 39 s on one H200.", "DD-r²SCAN relaxation and search for lower states, in the DFT code, 2 runs (120 atoms): 38 to 58 s each on one H200.", "r²SCAN relaxation and search for lower states of the perfect supercell, in the DFT code (120 atoms): 177 s on 8 vCPUs (AMD EPYC).", "r²SCAN relaxation and search for lower states, in the DFT code, 2 runs (120 atoms): 537 to 830 s each on 8 vCPUs (AMD EPYC, Intel Xeon)."]}